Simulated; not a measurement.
{"formula": "LaNpO5", "space_group": "C2/c", "property": "magnetic ground state among collinear orders", "method": {"name": "r²SCAN", "program": "dft", "known_error": "On compounds of Ce, Yb and the actinides in our tests, it told rightly whether a magnet has a net moment or is an antiferromagnet in 29 of 41, and gave moments to 30 of 43 that have no magnetic order."}, "notes": ["The values leave out spin–orbit coupling.", "Where empty 5f levels set the gap, that in r²SCAN can be far narrower than a hybrid functional's, and we haven't tested it against measurement.", "With spin–orbit coupling a gap in r²SCAN is usually too narrow, so it needn't be nearer the real one than the gap without."], "values": {"magnetic_order": "none", "kind_of_order_is_decided_in_this_method": true, "net_moment_μB_per_formula_unit": 0.0}, "structure": {"cell": {"a": 9.521, "b": 6.738, "c": 8.246, "beta": 115.68}, "sites": [["La", "4e", 0, 0.4559, 0.25], ["Np", "4a", 0, 0, 0], ["O", "4e", 0, 0.0969, 0.25], ["O", "8f", 0.0049, 0.2932, 0.9678], ["O", "8f", 0.2185, 0.0082, 0.6112]], "relaxed_in": "r²SCAN", "starting_structure": "a guess, made by putting other elements into another crystal's structure, and relaxing or resizing it with learned potentials"}, "ground_state": {"method": "r²SCAN", "program": "dft", "energy_above_hull_meV_per_atom": 9}, "notes_on_the_results": {"notes": ["No moments survive from a start with parallel spins."]}}